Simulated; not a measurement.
{"property": "how strain changes a point defect's energies", "host": "β-Ga2O3", "formula": "Ga2O3", "defect": "a vacancy of Ga paired with an interstitial H", "symbol": "v_Ga–H_i", "method": "Plane-wave PAW DFT, in a supercell of 170 sites with one k-point away from Γ, Gaussian smearing of 0.01 eV and no symmetry, at 0 K and without vibrations, dispersion or spin–orbit coupling. Each charge starts from its own lowest site, structure and spin, which a search of many sites, rebonded shapes and random moves had found in r²SCAN and HSE06, without strain and with an older build. HSE06 relaxed the atoms to 0.005 eV/Å without strain, and to 0.01 at each strain of the series. DD-r²SCAN and r²SCAN each moved the atoms again, without strain. Each method has its own lattice and elastic constants, and its cutoff's middle is 510 eV in HSE06, 570 eV in DD-r²SCAN and 570 eV in r²SCAN. DD-r²SCAN is a dielectric-dependent global hybrid on r²SCAN, whose 26.5% of exact exchange is the inverse of r²SCAN's optical permittivity. G₀W₀ gives only the slope of the host's gap, on r²SCAN's orbitals and lattice and among 4×2×2 k-points, and warned that its gap or screening isn't converged. Each relaxed cell was searched for lower electronic states, with an open shell's net spin held. A strained one starts from the unstrained structure and magnetic order, so another form may come lower under strain. Dipoles come from the stress less the perfect supercell's, averaged over the defect's own symmetry. Charged formation energies have Kumagai and Oba's correction, with r²SCAN's static permittivity and its slope in the strain. Their dipoles take the band edge's own slope, in place of the program's estimated offset.", "known_error": "Against measurements, and as a share of their mean size, HSE06 missed the volumes of 12 dopants in Si, Ge, GaAs and diamond by 20% on average, the pressure shifts of 16 levels in Si, Ge, GaAs and InP by 19%, and the traceless dipoles of 6 defects in Si and diamond by 26%, with every clear sign right. Most of those levels' shifts are largely the band's own. No other host was checked, and so no oxide or nitride.", "definitions": "Strain and stress are positive in tension. The conventional cell's a lies along x and its b in the plane of x and y, and tensors are listed as xx, yy, zz, yz, xz and xy. The elastic dipole is minus the formation energy's slope in the strain, with the atoms' chemical potentials fixed. The relaxation volume is that energy's slope in the pressure, where 1 Å³ is 6.24 meV/GPa. It's the crystal's change of volume at a fixed number of sites. An atom's listed neighbours are only its nearest, and may leave out bonds that are over about a tenth longer. So these volumes and the series leave out the new site that a vacancy's atom may take elsewhere, which its formation volume and enthalpy would include. A charged defect's values depend on where its electrons go, and have the Fermi level tied to the valence band's top unless they name the conduction band. Where a strain splits either edge, dipoles and slopes take its mean, while the series takes the highest valence state and the lowest conduction one. Under biaxial strain the crystal is a film on the named plane with a free face, and under uniaxial stress a bar along the named direction with free sides, both by linear elasticity. The values hold only for the printed form and its copies under the host's symmetry. Any form on an unlike site or along an unlike bond wasn't strained, though it can lie close in energy and have slopes of the other sign.", "notes": ["By the search it can also take the charge +1 and +2, at which it wasn't strained.", "All the methods share a supercell and k-point that needn't have the host's symmetry. Where an unpaired electron has nearly equal orbitals to choose from, that can pick one or turn the dipole."], "host_crystal": {"space_group": "C2/m", "a_b_c_Å": {"HSE06": [12.279, 3.042, 5.808], "DD-r²SCAN": [12.163, 3.017, 5.77], "r²SCAN": [12.256, 3.04, 5.809]}, "β_in_HSE06_degrees": 103.8, "volume_per_atom_Å3": {"HSE06": 10.53, "DD-r²SCAN": 10.28, "r²SCAN": 10.51}, "bulk_modulus_GPa": {"HSE06": 181, "DD-r²SCAN": 197, "r²SCAN": 181}, "elastic_constants_in_HSE06_GPa": {"C11": 246, "C12": 127, "C13": 135, "C15": -19, "C22": 357, "C23": 81, "C25": 14, "C33": 358, "C35": 8, "C44": 52, "C46": 18, "C55": 76, "C66": 99}, "band_gap_eV": {"HSE06": 4.19, "DD-r²SCAN": 5.74, "r²SCAN": 3.02}, "gap_under_pressure_meV_per_GPa": {"HSE06": 46.3, "DD-r²SCAN": 44.7, "r²SCAN": 45.0, "G₀W₀": 53.8}, "dipole_to_add_per_unit_charge_for_the_conduction_band_in_HSE06_eV": [8.4, 7.8, 9.0, 0.0, -0.6, 0.0]}, "states": [{"charge": -1, "net_spin_μB": 1, "structure_in_HSE06": {"point_group_within_0.04_Å": "m", "in_words": "One H lies between the sites, with 1 O at 0.97 Å. One Ga lies between the sites, with 6 O at 1.95 to 2.06 Å. A site of Ga, which in the perfect crystal has 4 neighbours at a mean 1.84 Å, is empty, with 4 O at 1.78 to 1.97 Å from its middle. A site of Ga, which in the perfect crystal has 4 neighbours at a mean 1.84 Å, is empty, with 4 O at 1.81 to 1.97 Å from its middle. The largest moments, in μB, are 0.88 on O.", "nearest_atoms_Å": ["Ga 0.19 0.00 0.71", "H -0.50 0.01 -2.00", "O -0.98 0.01 -2.85", "O 0.51 1.40 -0.66", "O 0.51 -1.41 -0.66", "O -0.18 1.43 1.97", "O -0.18 -1.44 1.97", "O 1.40 -0.01 4.17", "O 2.19 0.00 0.85", "O -1.85 0.00 0.45"]}, "Bader_charges_and_volumes_in_HSE06": "H +0.63 e and 1.7 Å³; Ga +2.05 e and 6.9 Å³; the perfect host's Ga +2.01 e and 7.7 Å³; the perfect host's O -1.34 e and 12.4 Å³", "elastic_dipole_eV": {"HSE06": [-1.0, -11.6, 3.5, 0.0, -4.7, 0.0], "DD-r²SCAN": [-1.4, -12.3, 2.6, 0.0, -4.5, 0.0], "r²SCAN": [-1.0, -11.7, 1.8, 0.0, -4.5, 0.0]}, "relaxation_volume_Å3": {"HSE06": -2.6, "DD-r²SCAN": -2.9, "r²SCAN": -3.0}, "relaxation_volume_with_the_Fermi_level_at_the_conduction_band_Å3": {"HSE06": -10.0, "DD-r²SCAN": -10.1, "r²SCAN": -10.3}, "slopes_of_the_formation_energy": {"meV_per_%_of_biaxial_strain": {"(0 0 1)": {"HSE06": 153, "DD-r²SCAN": 160, "r²SCAN": 145}}, "meV_per_%_of_strain_under_uniaxial_stress": {"[1 0 0]": {"HSE06": 2, "DD-r²SCAN": 2, "r²SCAN": -2}}}}, {"charge": -2, "net_spin_μB": 0, "structure_in_HSE06": {"point_group_within_0.1_Å": "m", "in_words": "One H lies between the sites, with 1 O at 0.97 Å. One Ga lies between the sites, with 4 O at 1.86 to 1.92 Å and 2 O at 2.22 to 2.23 Å. One Ga lies between the sites, with 6 O at 1.94 to 2.03 Å. A site of Ga, which in the perfect crystal has 4 neighbours at a mean 1.84 Å, is empty, with 4 O at 1.79 to 2.02 Å from its middle. A site of Ga, which in the perfect crystal has 4 neighbours at a mean 1.84 Å, is empty, with 4 O at 1.76 to 1.96 Å from its middle. A site of Ga, which in the perfect crystal has 4 neighbours at a mean 1.84 Å, is empty, with 4 O at 1.79 to 1.91 Å from its middle.", "nearest_atoms_Å": ["Ga -0.24 -0.01 2.33", "Ga 0.61 0.00 -0.74", "H -0.09 0.04 -3.38", "O -0.55 0.02 -4.24", "O 0.24 -1.39 0.65", "O 0.24 1.37 0.65", "O -1.91 0.00 1.51", "O 0.94 -1.43 -2.01", "O 0.93 1.44 -2.02", "O -0.39 -1.52 3.49", "O 1.62 -0.01 2.79", "O -0.39 1.50 3.49", "O -1.41 -0.01 -1.02", "O 2.61 0.00 -0.53", "O -2.92 0.00 4.67"]}, "Bader_charges_and_volumes_in_HSE06": "H +0.62 e and 1.8 Å³; Ga +2.01 e and 7.0 Å³; Ga +2.05 e and 6.8 Å³", "elastic_dipole_eV": {"HSE06": [4.4, -14.4, 9.0, 0.0, -1.6, 0.0], "DD-r²SCAN": [3.9, -15.7, 8.3, 0.0, -1.2, 0.0], "r²SCAN": [4.4, -14.3, 7.5, 0.0, -0.8, 0.0]}, "relaxation_volume_Å3": {"HSE06": 0.2, "DD-r²SCAN": -0.5, "r²SCAN": -0.2}, "relaxation_volume_with_the_Fermi_level_at_the_conduction_band_Å3": {"HSE06": -14.6, "DD-r²SCAN": -14.8, "r²SCAN": -14.6}, "slopes_of_the_formation_energy": {"meV_per_%_of_biaxial_strain": {"(0 0 1)": {"HSE06": 157, "DD-r²SCAN": 172, "r²SCAN": 148}}, "meV_per_%_of_strain_under_uniaxial_stress": {"[1 0 0]": {"HSE06": -53, "DD-r²SCAN": -53, "r²SCAN": -58}}}}], "levels": [{"transition": "(-1/-2)", "above_the_valence_band_eV": {"HSE06": 2.1, "DD-r²SCAN": 3.02, "r²SCAN": 1.29}, "growth_of_its_distance_from_the_valence_band_meV_per_GPa": {"HSE06": 17, "DD-r²SCAN": 15, "r²SCAN": 18}, "growth_of_its_distance_from_the_conduction_band_meV_per_GPa": {"HSE06": 29, "DD-r²SCAN": 30, "r²SCAN": 27}}], "agreement_of_the_methods": "Each of the defect's volumes and slopes has 3 methods. Of the 8 that aren't close to zero, they agree on every sign, and their range is a median 9% of the largest size. They agree on the order of the charges' volumes.", "series_in_HSE06": {"hydrostatic_pressure": {"volume_change_%": [-1.5, 0.0, 1.5], "pressure_GPa": [2.8, 0.0, -2.63], "band_gap_eV": [4.316, 4.19, 4.065], "charge_-1": {"change_in_formation_energy_meV": [-52, 0, 36], "mean_distance_from_H_to_its_1_nearest_O_Å": [0.969, 0.969, 0.969], "mean_distance_from_an_empty_site_of_Ga_to_its_neighbours_less_any_that_has_left_its_site_Å": [1.849, 1.868, 1.887]}, "charge_-2": {"change_in_formation_energy_meV": [-9, 0, -11], "mean_distance_from_H_to_its_1_nearest_O_Å": [0.966, 0.966, 0.966], "mean_distance_from_an_empty_site_of_Ga_to_its_neighbours_less_any_that_has_left_its_site_Å": [1.846, 1.863, 1.879]}, "(-1/-2)_above_the_valence_band_eV": [2.146, 2.103, 2.055]}, "biaxial_strain_on_(0 0 1)": {"strain_%": [-2.0, -1.0, 0.0, 1.0, 2.0], "stress_GPa": [-7.17, -3.62, 0.0, 3.62, 7.17], "volume_change_per_unit_strain": 1.39, "band_gap_eV": [4.386, 4.293, 4.19, 4.038, 3.861], "rise_of_the_valence_top_beyond_its_mean_slope_meV": [-2, -1, 0, 41, 98], "charge_-1": {"change_in_formation_energy_meV": [-312, -156, 0, 108, 188], "mean_distance_from_H_to_its_1_nearest_O_Å": [0.97, 0.969, 0.969, 0.968, 0.967], "mean_distance_from_an_empty_site_of_Ga_to_its_neighbours_less_any_that_has_left_its_site_Å": [1.849, 1.858, 1.868, 1.879, 1.891]}, "charge_-2": {"change_in_formation_energy_meV": [-364, -171, 0, 61, 56], "mean_distance_from_H_to_its_1_nearest_O_Å": [0.967, 0.966, 0.966, 0.965, 0.965], "mean_distance_from_an_empty_site_of_Ga_to_its_neighbours_less_any_that_has_left_its_site_Å": [1.841, 1.851, 1.863, 1.875, 1.889]}, "(-1/-2)_above_the_valence_band_eV": [2.051, 2.088, 2.103, 2.055, 1.97]}, "uniaxial_stress_along_[1 0 0]": {"strain_%": [-1.0, 0.0, 1.0], "stress_GPa": [-1.6, 0.0, 1.59], "volume_change_per_unit_strain": 0.39, "band_gap_eV": [4.221, 4.19, 4.157], "charge_-1": {"change_in_formation_energy_meV": [-1, 0, 0], "mean_distance_from_H_to_its_1_nearest_O_Å": [0.969, 0.969, 0.969], "mean_distance_from_an_empty_site_of_Ga_to_its_neighbours_less_any_that_has_left_its_site_Å": [1.867, 1.868, 1.869]}, "charge_-2": {"change_in_formation_energy_meV": [53, 0, -61], "mean_distance_from_H_to_its_1_nearest_O_Å": [0.966, 0.966, 0.966], "mean_distance_from_an_empty_site_of_Ga_to_its_neighbours_less_any_that_has_left_its_site_Å": [1.86, 1.863, 1.864]}, "(-1/-2)_above_the_valence_band_eV": [2.157, 2.103, 2.042]}}, "run_times": ["HSE06 relaxation and search for lower states of the perfect supercell, in the DFT code (170 atoms): 29 s on one H200.", "HSE06 relaxation and search for lower states, in the DFT code (170 atoms): 43 s on one H100.", "HSE06 relaxations and searches for lower states under strain of the perfect supercell, in the DFT code, 2 runs (170 atoms): 53 to 57 s each on one H200.", "HSE06 relaxations and searches for lower states under strain of the perfect supercell, in the DFT code (170 atoms): 91 s on one H100.", "HSE06 relaxations and searches for lower states under strain, in the DFT code, 2 runs (170 atoms): 196 to 292 s each on one H200.", "HSE06 relaxation and search for lower states, in the DFT code (170 atoms): 30 s on one H200.", "DD-r²SCAN relaxation and search for lower states of the perfect supercell, in the DFT code (170 atoms): 42 s on one H200.", "DD-r²SCAN relaxation and search for lower states, in the DFT code, 2 runs (170 atoms): 45 to 64 s each on one H200.", "r²SCAN relaxation and search for lower states of the perfect supercell, in the DFT code (170 atoms): 139 s on 8 vCPUs (AMD EPYC).", "r²SCAN relaxation and search for lower states, in the DFT code, 2 runs (170 atoms): 160 to 240 s each on 8 vCPUs (AMD EPYC)."]}